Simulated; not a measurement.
{"series": "Adsorption of the disubstituted silanes, SiH2X2, on W(110), with half a layer of O in threefold hollows (2×1)", "what_changes": "the group X", "about": "These values are gathered from the members' own records, and the series may have further members that aren't given here. A pair of members is compared in the methods that have both. The methods disagree on it if two put it in opposite orders, each by more than any stated margin, and it's otherwise too close to tell if one is within that margin. Signs are counted likewise. A percentage is null where the mean size is within the margin. Agreement between methods doesn't show that they're right.", "quantities": [{"quantity": "adsorption energy, in eV", "methods_and_checks": ["Plane-wave PAW DFT, with one adsorbate in a periodic slab's cell. A learned potential proposed the poses, r²SCAN+rVV10 relaxed the best, and the other functionals took its lowest structure, which they relaxed again on metals and left as it was elsewhere, so another form may be lower in them. Each value is for the lowest structure found in which the adsorbate stays whole, counted from the clean slab and the free adsorbate, and is negative for binding. A member that reacted in every start, or in effect in its lowest structure, is missing. Reactions weren't searched for and no barrier was calculated, so a member with no remark on a lower product may be only metastable too. Members can also differ in their cell, as each one's coverage shows, and unlike surfaces in their slab's thickness and in how fully they're ended."], "members": [{"member": "SiH2Cl2", "note": "0.9 per nm²; no bond to the surface; the search also met a lower product of a reaction, at -1.72 eV in r²SCAN+rVV10; its class is unchecked against measurements", "r²SCAN+rVV10": -0.52, "rev-vdW-DF2": -0.42, "vdW-DF2": -0.41}, {"member": "SiH2I2", "note": "0.9 per nm²; I bonded to the surface's W at 3.14 Å; the search also met a lower product of a reaction, at -2.50 eV in r²SCAN+rVV10; its class is unchecked against measurements", "r²SCAN+rVV10": -0.81, "rev-vdW-DF2": -0.7, "vdW-DF2": -0.56}, {"member": "SiH2(NEt2)2", "note": "0.6 per nm²; Si bonded to the surface's W at 2.57 Å; the search also met a lower product of a reaction, at -2.27 eV in r²SCAN+rVV10; its class is unchecked against measurements", "r²SCAN+rVV10": -1.8, "rev-vdW-DF2": -1.48, "vdW-DF2": -0.47}, {"member": "SiH2(NHtBu)2", "note": "0.6 per nm²; H bonded to the surface's W at 1.91 Å, hydrogen-bonded; the search also met a lower product of a reaction, at -2.24 eV in r²SCAN+rVV10; its class is unchecked against measurements", "r²SCAN+rVV10": -1.47, "rev-vdW-DF2": -1.25, "vdW-DF2": -0.95}], "agreement": {"margin": 0.05, "all methods": {"on_each_member's_sign": {"agree": 4, "disagree": 0}, "on_each_pair's_order": {"agree": 4, "disagree": 2}}, "rev-vdW-DF2 against r²SCAN+rVV10": {"on_each_member's_sign": {"agree": 4, "disagree": 0}, "on_each_pair's_order": {"agree": 6, "disagree": 0}, "mean_difference": 0.188, "mean_absolute_difference_as_percent_of_the_mean_size": 16.3, "mean_absolute_difference_in_changes_between_members_as_percent_of_their_mean_size": 17.1}, "vdW-DF2 against r²SCAN+rVV10": {"on_each_member's_sign": {"agree": 4, "disagree": 0}, "on_each_pair's_order": {"agree": 4, "disagree": 2}, "mean_difference": 0.552, "mean_absolute_difference_as_percent_of_the_mean_size": 48.0, "mean_absolute_difference_in_changes_between_members_as_percent_of_their_mean_size": 87.3}}}]}